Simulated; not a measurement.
{"formula": "Ra2ScTaO6", "space_group": "Fm-3m", "property": "orbital make-up of the electronic states", "method": {"name": "r²SCAN, with Löwdin's projections of the states", "program": "our DFT code", "known_error": "In our tests on 61 crystals, our DFT code and VASP agreed within 0.05 eV on a centre and 1 point on a share nine times in ten, but another choice of orbitals often changes a share by 10 to 60% of itself, and typically moves a centre by 0.1 eV, or by 0.3 for an early metal's d and 0.7 for a metal's p."}, "notes": ["Our DFT code projects the states on free atoms' orbitals, made orthogonal by Löwdin's method, and our own script averages over energy, so counts and shares are approximate.", "A shell's centre is the mean energy of the middle 80% of its filled states, over all its element's atoms, and its marks are the means around their 10% and 90% points. Its count includes its share of the bonds, so a formally empty shell has one too.", "What a shell has below the lowest energy that is counted, as in the 2s bands of N, O and F, is left out, so its count can be short.", "Energies are from the valence-band top, and states are counted down to −12 eV. A shell may have gaps between its marks, so its centre is a mean and needn't be a level. Weight in a distant band can pull a mark far out, and the centre too.", "The shares of the highest filled and the lowest empty state are means over any states that are degenerate with them. Those within 0.3 eV can differ, since a flatter band nearby can outweigh that state.", "The rest of the states lies in shells that aren't named, such as most elements' outer s, or in no orbital, as between the atoms. Most metals' empty p shells aren't projected on, so their neighbours' counts and shares take in part of that weight.", "The empty d shell of Ra is projected on for the shares, and not for the counts.", "The d shells of Ra and Sc are wide enough to take in part of the neighbours' states, so their weight in the filled states can be too high.", "These states are calculated without spin–orbit coupling, which would split Ta 5d.", "The remaining notes are on the crystal's structure and ground state.", "Nearly all the compounds of Ra from which the hull is built are copies of like elements' compounds, so a missing competing phase is likelier than usual.", "In a wide-gap oxide of Ti, V, Nb, Ta, Mo or W, the gap in r²SCAN is typically 0 to 15% below the measured edge of absorption, by our tests.", "With spin–orbit coupling a gap in r²SCAN is usually too narrow, so it needn't be nearer the real one than the gap without."], "values": {"filled_shells": {"Sc 3d": {"electrons_per_atom": 1.2, "centre_eV": -2.32, "lower_mark_eV": -4.9, "upper_mark_eV": -0.9}, "Ta 5d": {"electrons_per_atom": 2.4, "centre_eV": -3.09, "lower_mark_eV": -5.0, "upper_mark_eV": -2.2}, "O 2p": {"electrons_per_atom": 5.1, "centre_eV": -1.71, "lower_mark_eV": -3.7, "upper_mark_eV": -0.3}}, "shares_within_0.3_eV_of_the_valence_band_top_percent": {"O 2p": 95, "Ra 6d": 1, "the rest": 3}, "shares_within_0.3_eV_of_the_conduction_band_bottom_percent": {"Ta 5d": 46, "Sc 3d": 43, "Ra 6d": 5, "O 2p": 5, "the rest": 2}, "shares_of_the_highest_filled_state_percent": {"O 2p": 99, "the rest": 1}, "shares_of_the_lowest_empty_state_percent": {"Sc 3d": 46, "Ta 5d": 42, "Ra 6d": 7, "O 2p": 4, "the rest": 1}}, "structure": {"cell": {"a": 8.333}, "sites": [["Ra", "8c", 0.25, 0.25, 0.25], ["Sc", "4a", 0, 0, 0], ["Ta", "4b", 0.5, 0.5, 0.5], ["O", "24e", 0.2585, 0, 0]], "relaxed_in": "r²SCAN", "starting_structure": "a guess, made by putting other elements into another crystal's structure, with its cell estimated from like compounds, by learned potentials and a fit to DFT's volumes"}, "ground_state": {"method": "r²SCAN", "program": "our DFT code", "energy_above_hull_meV_per_atom": 0, "magnetic_order": "none"}, "run_times": {"this_property": ["Our DFT code, r²SCAN single point with density of states, 2 runs (10 atoms, 5×5×5 k-mesh, 12×12×12 k-mesh for the density of states): 8 s each on 16 vCPUs (Intel Xeon).", "Of these, the runs added for the analysis of the shells (methods run: r²SCAN) used 2.1 vCPU-minutes.", "Of these, the runs added for the analysis of the band edges (methods run: r²SCAN) used 2.1 vCPU-minutes.", "A calculation may also rest on runs that weren't added for it."]}}